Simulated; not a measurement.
{"formula": "BaPdAl3", "space_group": "Cmcm", "property": "plasma frequency and Fermi velocity", "method": {"name": "r²SCAN", "program": "The DFT code and BoltzTraP2 26.3.1", "known_error": "In our tests on 28 metals, its plasma frequencies missed the measured ones by 13% in the median and were mostly too high, most of all in the magnets Fe and FeSn, at 1.7 and 2.6 times the measured."}, "notes": ["BoltzTraP2 interpolated the bands from 1096 irreducible k-points. The sums over the Fermi surface are at 300 K, without spin–orbit coupling. The plasma frequency is Drude's, unscreened. All electrons are taken to have one mean free path λ, which isn't calculated. Correlations that make electrons heavier are left out."], "structure": {"cell": {"a": 6.551, "b": 10.987, "c": 6.203}, "sites": [["Ba", "4c", 0, 0.2385, 0.25], ["Pd", "4c", 0, 0.8939, 0.25], ["Al", "4c", 0, 0.6518, 0.25], ["Al", "8e", 0.2645, 0, 0]], "relaxed_in": "r²SCAN", "starting_structure": "a guess, made by putting other elements into a known structure and scaling its cell"}, "values": {"plasma_frequency_eV": 3.6, "rms_fermi_velocity_1e5_m_per_s": 5.41, "resistivity_times_mean_free_path_1e-16_ohm_m2": 23.0, "lowest_plasma_frequency_eV": 3.35, "highest_plasma_frequency_eV": 3.74, "resistivity_times_mean_free_path_along_best_axis_1e-16_ohm_m2": 20.6, "resistivity_times_mean_free_path_along_worst_axis_1e-16_ohm_m2": 26.3}, "ground_state": {"method": "r²SCAN", "program": "dft", "energy_above_hull_meV_per_atom": 67, "magnetic_order": "none"}, "notes_on_the_results": {"notes": ["The plasma frequency is 3.74 eV along a, 3.69 along c and 3.35 along b, with a root mean square of 3.60. On their own k-mesh, these sums have 0.38 states per eV and atom at the Fermi level.", "The resistivity times λ is 20.6 × 10⁻¹⁶ Ω m² along c, 22.9 along a and 26.3 along b, with a harmonic mean of 23.0."]}, "run_times": {"this_property": ["r²SCAN single point with band energies (10 atoms, 192 k-points, bands at 60 k-points): 16 s on 4 vCPUs (AMD EPYC).", "r²SCAN single point with band energies, 6 runs (10 atoms, 192 k-points): from 5 s (bands at 170 k-points) to 22 s (bands at 1,096 k-points) on 16 vCPUs (AMD EPYC), summing to 68 s.", "BoltzTraP2, band interpolation and Boltzmann transport, 4 runs (10 atoms, 6 bands): from 4 s (60 irreducible k-points) to 12 s (1,096 irreducible k-points) on 4 vCPUs (AMD EPYC), summing to 29 s.", "Together these used 21 vCPU-minutes."]}}